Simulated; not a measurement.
{"formula": "La2IrAu3Ge4", "space_group": "P4mm", "property": "plasma frequency and Fermi velocity", "method": {"name": "r²SCAN", "program": "The DFT code and BoltzTraP2 26.3.1", "known_error": "In our tests on 28 metals, its plasma frequencies missed the measured ones by 13% in the median and were mostly too high, most of all in the magnets Fe and FeSn, at 1.7 and 2.6 times the measured."}, "notes": ["BoltzTraP2 interpolated the bands from 252 irreducible k-points. The sums over the Fermi surface are at 300 K, without spin–orbit coupling. The plasma frequency is Drude's, unscreened. All electrons are taken to have one mean free path λ, which isn't calculated. Correlations that make electrons heavier are left out."], "values": {"plasma_frequency_eV": 4.33, "rms_fermi_velocity_1e5_m_per_s": 6.72, "resistivity_times_mean_free_path_1e-16_ohm_m2": 18.2, "lowest_plasma_frequency_eV": 3.28, "highest_plasma_frequency_eV": 4.77, "resistivity_times_mean_free_path_along_best_axis_1e-16_ohm_m2": 15.3, "resistivity_times_mean_free_path_along_worst_axis_1e-16_ohm_m2": 29.6}, "structure": {"cell": {"a": 4.461, "c": 10.261}, "sites": [["La", "1a", 0, 0, 0], ["La", "1b", 0.5, 0.5, 0.4898], ["Ir", "1a", 0, 0, 0.3552], ["Au", "1b", 0.5, 0.5, 0.117], ["Au", "2c", 0.5, 0, 0.7392], ["Ge", "1a", 0, 0, 0.5909], ["Ge", "1b", 0.5, 0.5, 0.8729], ["Ge", "2c", 0.5, 0, 0.2501]], "relaxed_in": "r²SCAN", "starting_structure": "a guess, made by putting other elements into another crystal's structure, and relaxing or resizing it with learned potentials"}, "ground_state": {"method": "r²SCAN", "program": "dft", "energy_above_hull_meV_per_atom": 0, "magnetic_order": "none"}, "notes_on_the_results": {"notes": ["The plasma frequency is 4.77 eV in the ab plane and 3.28 along c, with a root mean square of 4.33. On their own k-mesh, these sums have 0.32 states per eV and atom at the Fermi level.", "The resistivity times λ is 15.3 × 10⁻¹⁶ Ω m² in the ab plane and 29.6 along c, with a harmonic mean of 18.2."]}, "run_times": {"this_property": ["r²SCAN single point with band energies (10 atoms, 256 k-points, bands at 50 k-points): 28 s on 4 vCPUs (AMD EPYC).", "r²SCAN single point with band energies, 4 runs (10 atoms, 256 k-points): from 21 s (bands at 115 k-points) to 38 s (bands at 320 k-points) on 16 vCPUs (AMD EPYC), summing to 1.9 min.", "BoltzTraP2, band interpolation and Boltzmann transport, 3 runs (10 atoms, 5 bands): from 4 s (50 irreducible k-points) to 4 s (252 irreducible k-points) on 4 vCPUs (AMD EPYC), summing to 12 s.", "Together these used 33 vCPU-minutes."]}}